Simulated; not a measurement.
{"series": "Adsorption of the β-diketones on bare NiSi(010), in the setting Pnma, whose b is the shortest axis", "what_changes": "the end groups", "about": "These values are gathered from the members' own records, and the series may have further members that aren't given here. A pair of members is compared in the methods that have both. The methods disagree on it if two put it in opposite orders, each by more than any stated margin, and it's otherwise too close to tell if one is within that margin. Signs are counted likewise. A percentage is null where the mean size is within the margin. Agreement between methods doesn't show that they're right.", "quantities": [{"quantity": "adsorption energy, in eV", "methods_and_checks": ["Plane-wave PAW DFT, with one adsorbate in a periodic slab's cell. A learned potential proposed the poses, r²SCAN+rVV10 relaxed the best, and the other functionals took its lowest structure, which they relaxed again on metals and left as it was elsewhere, so another form may be lower in them. Each value is for the lowest structure found in which the adsorbate stays whole, counted from the clean slab and the free adsorbate, and is negative for binding. A member that reacted in every start, or in effect in its lowest structure, is missing. Reactions weren't searched for and no barrier was calculated, so a member with no remark on a lower product may be only metastable too. Members can also differ in their cell, as each one's coverage shows, and unlike surfaces in their slab's thickness and in how fully they're ended."], "members": [{"member": "Hacac", "note": "0.9 per nm²; O bonded to the surface's Si at 1.80 Å; counted from a metastable form of the clean slab; its class is unchecked against measurements; its own record has a doubt", "r²SCAN+rVV10": -2.48, "rev-vdW-DF2": -2.06, "vdW-DF2": -0.85}, {"member": "Htfac", "note": "0.9 per nm²; O bonded to the surface's Si at 1.71 Å; counted from a metastable form of the clean slab; its class is unchecked against measurements; its own record has a doubt", "r²SCAN+rVV10": -2.9, "rev-vdW-DF2": -2.44, "vdW-DF2": -1.44}, {"member": "Hhfac", "note": "0.9 per nm²; O bonded to the surface's Si at 1.77 Å; counted from a metastable form of the clean slab; its class is unchecked against measurements; its own record has a doubt", "r²SCAN+rVV10": -3.09, "rev-vdW-DF2": -2.57, "vdW-DF2": -1.14}], "agreement": {"margin": 0.05, "all methods": {"on_each_member's_sign": {"agree": 3, "disagree": 0}, "on_each_pair's_order": {"agree": 2, "disagree": 1}}, "rev-vdW-DF2 against r²SCAN+rVV10": {"on_each_member's_sign": {"agree": 3, "disagree": 0}, "on_each_pair's_order": {"agree": 3, "disagree": 0}, "mean_difference": 0.467, "mean_absolute_difference_as_percent_of_the_mean_size": 16.5, "mean_absolute_difference_in_changes_between_members_as_percent_of_their_mean_size": 16.4}, "vdW-DF2 against r²SCAN+rVV10": {"on_each_member's_sign": {"agree": 3, "disagree": 0}, "on_each_pair's_order": {"agree": 2, "disagree": 1}, "mean_difference": 1.68, "mean_absolute_difference_as_percent_of_the_mean_size": 59.5, "mean_absolute_difference_in_changes_between_members_as_percent_of_their_mean_size": 80.3}}}]}